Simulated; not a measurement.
{"formula": "ZnOs2O6", "space_group": "P4_2/mnm", "property": "a calculation that gave no result", "of": {"calculation": "magnetocrystalline anisotropy", "settings": {"functional": "r2SCAN", "self-consistent": true}}, "method": {"name": "magnetocrystalline anisotropy, for the crystal as relaxed in r²SCAN", "program": "dft"}, "notes": ["The remaining notes are on the crystal's structure and ground state.", "The ground state's two gaps alone don't show whether spin–orbit coupling has inverted the bands.", "The magnetic orders were compared without spin–orbit coupling, which is strong on Os, and can change which is lowest.", "r²SCAN can choose the wrong magnetic order, or give one to a crystal that really has none."], "caution": "The crystal's structure or ground state is in some doubt; see the notes after the results.", "structure": {"cell": {"a": 4.603, "c": 9.201}, "sites": [["Zn", "2a", 0, 0, 0], ["Os", "4e", 0, 0, 0.3297], ["O", "4f", 0.3177, 0.3177, 0], ["O", "8j", 0.2982, 0.2982, 0.3238]], "relaxed_in": "r²SCAN", "starting_structure": "a guess, made by putting other elements into another crystal's structure, and relaxing or resizing it with learned potentials"}, "ground_state": {"method": "r²SCAN", "program": "dft", "energy_above_hull_meV_per_atom": 0, "magnetic_order": "antiferromagnetic"}, "notes_on_the_results": {"notes": ["The anisotropy is not settled, since letting the spins cant changes it by more than their canting explains, as where the runs fill the orbitals in different ways. The finest k-mesh has 64 points, with a smearing of 0.05 eV.", "The remaining notes are on the crystal's structure and ground state.", "Against the structure on which the magnetic orders were first compared, the lowest one's relaxation strains the crystal by up to 1.2%.", "Without a U, the gap in r²SCAN of a compound with moments on an open d shell can be several times too narrow."]}, "run_times": {"this_calculation": ["r²SCAN single point with force-theorem magnetic anisotropy, stopped by an error (18 atoms, 64 k-points, spin-polarised): 25 s on 16 vCPUs (AMD EPYC).", "r²SCAN single point (18 atoms, 64 k-points, spin-polarised): 49 s on 4 vCPUs (Intel Xeon).", "pymatgen, Ewald sums of magnetic dipoles: 2 s on 4 vCPUs (AMD EPYC).", "r²SCAN+SOC single point, 4 runs (18 atoms, 64 k-points): 91 s to 4.5 min each on 16 vCPUs (Intel Xeon), summing to 12 min.", "Together these used 3.5 vCPU-hours."]}}